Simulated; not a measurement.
{"formula": "SrRh2(SeO3)4", "space_group": "P2/m", "property": "lattice thermal conductivity", "of": {"temperature_K": 300}, "method": {"name": "the phonons' Boltzmann equation with three-phonon, four-phonon and isotope scattering, and wave-like tunnelling between branches, on forces from r²SCAN", "program": "The DFT code, phono3py 4.13 and FourPhonon 1.3, with our own scripts for the force constants", "known_error": "In our test of r²SCAN near 300 K on 44 crystals that are bonded in three dimensions, it lay typically 13% above single crystals' measured values and 50% above polycrystals', and one in ten was off by a factor of 2."}, "notes": ["The crystal is taken as perfectly ordered, and any mixing of its elements on one kind of site, as in a solid solution, would usually lower the conductivity, and greatly if their masses differ widely.", "The conductivity is a mean over directions, for the perfect lattice as it is at 0 K, whether or not that survives to this temperature.", "The force constants were fitted to the forces in 74 randomly displaced supercells, with Born charges found by perturbation theory with r²SCAN.", "The strongest bonds set the cubic forces' share, which says little of a loosely held atom.", "The carriers' medians are weighted by the heat that each mode carries, and that of the free path needn't be the product of the other two. These medians follow whichever modes still carry the heat, so more scattering can raise them.", "Branches are counted from the lowest at each wavevector.", "The phonons' mesh has 343 wavevectors, and a listed mode's share of the heat is that of all its equivalent wavevectors together. The modes nearest Γ also stand for the longer waves that the mesh misses, so their shares, and those of the lowest frequencies, depend on the mesh.", "Tunnelling between branches is in the conductivity, and is left out of the shares of the heat and of the medians.", "An element's sites are numbered in the order in which the structure lists them.", "Wavevectors q are in the reciprocal axes of the conventional cell.", "The remaining notes are on the crystal's structure and ground state.", "In our tests on compounds of Rh, Ir, Pd, Pt or Au with oxygen or a halogen, the gap in r²SCAN was typically 30 to 50% narrower than HSE06's, which may itself be too wide."], "values": {"conductivity_W_per_m_K": 4.9, "conductivity_by_axis_W_per_m_K": {"a": 4.2, "b": 6.2, "c": 4.3}, "principal_conductivities_W_per_m_K": [4.0, 4.5, 6.2], "isotopically_pure_conductivity_W_per_m_K": 4.9, "conductivity_in_100_nm_grains_W_per_m_K": 3.6, "conductivity_by_axis_within_one_100_nm_grain_W_per_m_K": {"a": 2.8, "b": 5.0, "c": 2.9}, "frequency_below_which_heat_is_carried_in_100_nm_grains_cm-1": {"50%": 75, "90%": 230}, "percent_of_heat_by_the_lowest_three_branches_in_100_nm_grains": 51, "lattice_thermal_diffusivity_mm2_per_s": 2.2, "isochoric_heat_capacity_MJ_per_m3_K": 2.23, "heat_carriers": {"median_free_path_nm": 25, "median_speed_km_per_s": 2.6, "median_lifetime_ps": 9.3, "percent_of_heat_capacity_that_carries_half_the_heat": 1.2}, "frequency_below_which_heat_is_carried_cm-1": {"50%": 58, "90%": 206}, "percent_of_heat_by_frequency_cm-1": {"0 to 25": 8, "25 to 50": 30, "50 to 75": 25, "75 to 100": 10, "100 to 125": 8, "125 to 150": 5, "150 to 175": 2, "175 to 200": 1, "200 to 225": 2, "225 to 250": 3, "over 250": 4}, "percent_of_heat_by_branch": {"1": 15, "2": 26, "3": 22, "4": 4, "5": 3, "6": 4, "7 to 57": 26}, "modes_that_carry_the_most_heat": [{"branch": 3, "at": "q = (0, 0, 1/7)", "equivalent_wavevectors": 2, "frequency_cm-1": 28, "speed_km_per_s": 4.2, "lifetime_ps": 64, "percent_of_heat": 3.6}, {"branch": 3, "at": "q = (1/7, 0, 0)", "equivalent_wavevectors": 2, "frequency_cm-1": 31, "speed_km_per_s": 4.6, "lifetime_ps": 51, "percent_of_heat": 3.5}, {"branch": 2, "at": "q = (0, 0, 1/7)", "equivalent_wavevectors": 2, "frequency_cm-1": 21, "speed_km_per_s": 3.3, "lifetime_ps": 76, "percent_of_heat": 2.6}, {"branch": 3, "at": "q = (0, 1/7, 0)", "equivalent_wavevectors": 2, "frequency_cm-1": 53, "speed_km_per_s": 5.7, "lifetime_ps": 17, "percent_of_heat": 2.5}, {"branch": 2, "at": "q = (1/7, 0, 0)", "equivalent_wavevectors": 2, "frequency_cm-1": 23, "speed_km_per_s": 3.5, "lifetime_ps": 53, "percent_of_heat": 2.0}, {"branch": 3, "at": "q = (0, 1/7, 1/7)", "equivalent_wavevectors": 4, "frequency_cm-1": 58, "speed_km_per_s": 5.0, "lifetime_ps": 12, "percent_of_heat": 2.0}, {"branch": 3, "at": "q = (1/7, 1/7, 0)", "equivalent_wavevectors": 4, "frequency_cm-1": 57, "speed_km_per_s": 5.3, "lifetime_ps": 10, "percent_of_heat": 1.9}, {"branch": 3, "at": "q = (1/7, 0, −1/7)", "equivalent_wavevectors": 2, "frequency_cm-1": 45, "speed_km_per_s": 4.6, "lifetime_ps": 27, "percent_of_heat": 1.7}], "heat_capacity_weighted_anharmonic_linewidth_percent_of_frequency": 1.9, "cubic_forces_at_classical_thermal_displacements_percent_of_harmonic": 15, "four_phonon_percent_of_heat_carrying_phonons_scattering": 13, "tunnelling_percent_of_conductivity": 6}, "structure": {"cell": {"a": 7.026, "b": 5.383, "c": 7.021, "beta": 91.63}, "sites": [["Sr", "1a", 0, 0, 0], ["Rh", "1c", 0, 0, 0.5], ["Rh", "1e", 0.5, 0.5, 0], ["Se", "2m", 0.4176, 0, 0.7746], ["Se", "2n", 0.213, 0.5, 0.3995], ["O", "2m", 0.2829, 0, 0.5702], ["O", "2n", 0.4144, 0.5, 0.2734], ["O", "4o", 0.0785, 0.2587, 0.3026], ["O", "4o", 0.314, 0.2335, 0.9071]], "relaxed_in": "r²SCAN", "starting_structure": "a guess, made by putting other elements into another crystal's structure, and relaxing or resizing it with learned potentials"}, "ground_state": {"method": "r²SCAN", "program": "dft", "energy_above_hull_meV_per_atom": 0, "magnetic_order": "none"}, "notes_on_the_results": {"notes": ["The direction of the lowest principal value lies 40° from the normal to b and c.", "The conductivity would be 20% higher without four-phonon scattering, and 2% lower in the relaxation-time approximation.", "Our own correction for the longest sound waves, which phono3py's mesh samples poorly, gives 13% of the conductivity.", "The grains' walls are taken to scatter every phonon. The conductivity in grains includes 0.30 W/(m K) of tunnelling, which was calculated again with the walls' scattering added to the modes' widths. The values by axis within one grain include tunnelling.", "Tunnelling isn't calculated again for the mean values without four-phonon scattering and with one isotope of each element, but is held at 0.29 W/(m K).", "By the fitted force constants, the lowest optical mode at Γ is 57 cm⁻¹, with 68% of its kinetic energy on O (59% on O4) and 32% on Se (32% on Se1); and the lowest mode of the waves that double the cell, at q = (1/2, 0, 0), is 20 cm⁻¹, with 55% of its kinetic energy on O (33% on O4 and 11% on O3), 27% on Se (20% on Se2) and 16% on Rh (16% on Rh1). Under 40 cm⁻¹ the fit can be off by tens of cm⁻¹, and can hide a weak instability. A mode can be low because its atoms are heavy, so these shares needn't show which atom is held most loosely. But a separate calculation by frozen waves gave 31 cm⁻¹ for the lowest mode of the waves that double the cell. So at least one of the two calculations is off there, and the conductivity may be too.", "A separate calculation of its harmonic spectrum, by frozen waves, found no imaginary mode at its own wavevectors."]}, "run_times": {"this_property": ["Drawing of randomly displaced supercells: 3 s on 4 vCPUs (AMD EPYC).", "r²SCAN single point, 78 runs: from 6 s (57 atoms, 2×2×2 k-mesh) to 36 s (95 atoms, 12 k-points) on 16 vCPUs, summing to 25 min.", "r²SCAN DFPT permittivity and Born charges with their ground state (19 atoms, 54 k-points, further k-points of its own for the field's response): 47 s on 16 vCPUs (AMD EPYC).", "phono3py and FourPhonon, phonon Boltzmann transport with three-phonon scattering and randomly sampled four-phonon processes, after a fit of force constants to given forces (19 atoms, 343 three-phonon q-points): 5.1 min on 16 vCPUs (AMD EPYC).", "Together these used 8.3 vCPU-hours."]}}